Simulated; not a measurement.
{"formula": "LaCu5In7", "space_group": "Imm2", "property": "Bader charges", "method": {"name": "r²SCAN, with Bader's analysis of the density", "program": "our DFT code", "known_error": "In our tests on over 100 crystals, our DFT code's and VASP's mean charges of an element differed by 0.01 e in the median, and by about 0.3 e at most, in perchlorates, where our DFT code's match a calculation with all the electrons."}, "notes": ["Sites are numbered by element in the order of the structure's list, and are given only where an element's atoms differ by 0.05 e or more.", "A Bader charge is not an oxidation state: in a salt it's usually smaller, and in an alloy it also counts how the atoms share the space.", "Our own script averages the atoms' charges, and gives any maximum of the density on a bond between two like atoms of a non-metal or metalloid to those atoms.", "Electrons between the atoms, as in an electride, count as an atom's unless the density has a maximum there."], "values": {"mean_charges_e": {"La": 1.33, "Cu": -0.24, "In": -0.01}, "charges_of_unlike_sites_e": {"In1": -0.08, "In2": 0.04, "In3": -0.08, "In4": -0.03, "In5": 0.04}, "mean_basin_volumes_Å3": {"La": 22.9, "Cu": 15.4, "In": 21.3}}, "structure": {"cell": {"a": 5.588, "b": 9.461, "c": 9.412}, "sites": [["La", "2a", 0, 0, 0], ["Cu", "2b", 0, 0.5, 0.2688], ["Cu", "8e", 0.2423, 0.2427, 0.7502], ["In", "2a", 0, 0, 0.3462], ["In", "2a", 0, 0, 0.6609], ["In", "2b", 0, 0.5, 0.7303], ["In", "4d", 0, 0.299, 0.4874], ["In", "4d", 0, 0.3425, 0.0154]], "relaxed_in": "r²SCAN", "starting_structure": "a guess, made by putting other elements into a known structure and scaling its cell"}, "ground_state": {"method": "r²SCAN", "program": "our DFT code", "energy_above_hull_meV_per_atom": 55, "magnetic_order": "none"}, "run_times": {"this_property": ["Our DFT code, r²SCAN single point with Bader charges (13 atoms, 360 k-points): 27 s on 16 vCPUs (AMD EPYC)."]}}